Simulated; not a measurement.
{"series": "Adsorption of Hacac on the hydroxylated (100) faces of Si and Ge", "what_changes": "the share of Ge", "about": "These values are gathered from the members' own records, and the series may have further members that aren't given here. A pair of members is compared in the methods that have both. The methods disagree on it if two put it in opposite orders, each by more than any stated margin, and it's otherwise too close to tell if one is within that margin. Signs are counted likewise. A percentage is null where the mean size is within the margin. Agreement between methods doesn't show that they're right.", "quantities": [{"quantity": "adsorption energy, in eV", "methods_and_checks": ["Plane-wave PAW DFT, with one adsorbate in a periodic slab's cell. A learned potential proposed the poses, r²SCAN+rVV10 relaxed the best, and the other functionals took its lowest structure, which they relaxed again on metals and left as it was elsewhere, so another form may be lower in them. Each value is for the lowest structure found in which the adsorbate stays whole, counted from the clean slab and the free adsorbate, and is negative for binding. A member that reacted in every start, or in effect in its lowest structure, is missing. Reactions weren't searched for and no barrier was calculated, so a member with no remark on a lower product may be only metastable too. Members can also differ in their cell, as each one's coverage shows, and unlike surfaces in their slab's thickness and in how fully they're ended."], "members": [{"member": "Si(100)-(2×1), with one OH and one H on each dimer, and every OH on the same side of the row", "note": "0.8 per nm²; hydrogen-bonded; counted from a metastable form of the clean slab; the search also met a lower product of a reaction, at -1.23 eV in r²SCAN+rVV10; its class is unchecked against measurements", "r²SCAN+rVV10": -0.69, "rev-vdW-DF2": -0.65, "RPBE-D3": -0.61, "HSE06-D3": -0.7, "ωB97M-V": -0.72}, {"member": "Si₀.₅Ge₀.₅(100), with OH on each dimer's Si and H on its Ge, on alternate sides of the row", "note": "0.8 per nm²; hydrogen-bonded; the search also met a lower product of a reaction, at -1.02 eV in r²SCAN+rVV10; its class is unchecked against measurements", "r²SCAN+rVV10": -0.88, "rev-vdW-DF2": -0.84, "RPBE-D3": -0.76, "HSE06-D3": -0.92, "ωB97M-V": -0.88}, {"member": "Ge(100)-(2×1), with one OH and one H on each dimer, and every OH on the same side of the row", "note": "0.8 per nm²; hydrogen-bonded; its class is unchecked against measurements", "r²SCAN+rVV10": -0.7, "rev-vdW-DF2": -0.64, "RPBE-D3": -0.62, "HSE06-D3": -0.7, "ωB97M-V": -0.71}], "agreement": {"margin": 0.05, "all methods": {"on_each_member's_sign": {"agree": 3, "disagree": 0}, "on_each_pair's_order": {"agree": 2, "disagree": 0, "too_close_to_tell": 1}}, "rev-vdW-DF2 against r²SCAN+rVV10": {"on_each_member's_sign": {"agree": 3, "disagree": 0}, "on_each_pair's_order": {"agree": 2, "disagree": 0, "too_close_to_tell": 1}, "mean_difference": 0.0467, "mean_absolute_difference_as_percent_of_the_mean_size": 6.2, "mean_absolute_difference_in_changes_between_members_as_percent_of_their_mean_size": 10.5}, "RPBE-D3 against r²SCAN+rVV10": {"on_each_member's_sign": {"agree": 3, "disagree": 0}, "on_each_pair's_order": {"agree": 2, "disagree": 0, "too_close_to_tell": 1}, "mean_difference": 0.0933, "mean_absolute_difference_as_percent_of_the_mean_size": 12.3, "mean_absolute_difference_in_changes_between_members_as_percent_of_their_mean_size": 21.1}, "HSE06-D3 against r²SCAN+rVV10": {"on_each_member's_sign": {"agree": 3, "disagree": 0}, "on_each_pair's_order": {"agree": 2, "disagree": 0, "too_close_to_tell": 1}, "mean_difference": -0.0167, "mean_absolute_difference_as_percent_of_the_mean_size": 2.2, "mean_absolute_difference_in_changes_between_members_as_percent_of_their_mean_size": 21.1}, "ωB97M-V against r²SCAN+rVV10": {"on_each_member's_sign": {"agree": 3, "disagree": 0}, "on_each_pair's_order": {"agree": 2, "disagree": 0, "too_close_to_tell": 1}, "mean_difference": -0.0133, "mean_absolute_difference_as_percent_of_the_mean_size": 1.8, "mean_absolute_difference_in_changes_between_members_as_percent_of_their_mean_size": 15.8}}}]}